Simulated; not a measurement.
{"formula": "Rb2Rh(IO3)6", "space_group": "R-3", "property": "magnetic ground state among collinear orders", "method": {"name": "r²SCAN", "program": "dft", "known_error": "On insulators without a U in our tests, it told rightly whether a magnet has a net moment or is an antiferromagnet in 124 of 135, missed measured ordered moments by 0.4 μB on average, and gave an order to 9 of 22 that really have none. Its competing phases and elements may have used any of our builds. Put on one zero, their energies agreed within 0.13 meV per atom in nine of ten, but about one magnetic run in fifty ended in another state."}, "notes": ["The moments are spins alone, and a site's is that within a sphere whose radius is about 0.4 of its atom's shortest bond. That holds only a third to three quarters of a 4d or 5d ion's spin.", "A label such as O3 counts that element's sites, in the structure's order.", "The values with spin–orbit coupling rest on a further run, with no atom moved and the spins started along c. All the others leave it out.", "The magnetic orders were compared without spin–orbit coupling, which is strong on Rh, and can change which is lowest."], "caution": "Some of these results are doubtful; see the notes after them.", "values": {"magnetic_order": "antiferromagnetic", "kind_of_order_is_decided_in_this_method": true, "net_moment_μB_per_formula_unit": 0.0, "site_moments_μB": {"Rh": [0.53, -0.53], "O3": [0.04, -0.04]}, "with_spin_orbit": {"sizes_of_spin_moments_μB": {"Rh": 0.51}}, "without_it_on_the_same_k_points": {"sizes_of_spin_moments_μB": {"Rh": 0.53}}, "list_of_orders": [{"order": "the ground state's order (spins opposed in all of the Rh–Rh pairs at 7.62 Å)", "energy_meV_per_magnetic_atom": -1.1}, {"order": "spins opposed in 2/3 of the Rh–Rh pairs at 7.62 Å", "energy_meV_per_magnetic_atom": -0.7}, {"order": "spins opposed in 1/3 of the Rh–Rh pairs at 7.62 Å", "energy_meV_per_magnetic_atom": -0.3}, {"order": "parallel spins", "energy_meV_per_magnetic_atom": 0}]}, "structure": {"cell": {"a": 11.422, "c": 11.476}, "sites": [["Rb", "6c", 0, 0, 0.3317], ["Rh", "3a", 0, 0, 0], ["I", "18f", 0.023, 0.414, 0.7743], ["O", "18f", 0.0483, 0.5713, 0.3616], ["O", "18f", 0.0625, 0.5352, 0.1231], ["O", "18f", 0.0872, 0.1605, 0.103]], "relaxed_in": "r²SCAN", "starting_structure": "a guess, made by putting other elements into another crystal's structure, and relaxing or resizing it with learned potentials"}, "ground_state": {"method": "r²SCAN", "program": "dft", "energy_above_hull_meV_per_atom": 0}, "notes_on_the_results": {"notes": ["By their coarse meshes of k-points, the list's energies can be several meV off.", "Spins are opposed in all of the Rh–Rh pairs at 7.62 Å and in none at 10.10 Å. The spins form alternating (001) layers, 3.8 Å apart. With its spins parallel, the net moment is 1.00 μB per formula unit, which counts the spin outside the spheres too. The spins lie 7.6 Å or more apart and hardly couple, so they would be paramagnetic at all but the lowest temperatures.", "This is the lowest state found from five collinear starts. The list's distances and energies, per Rh, are from rougher runs with fewer k-points, on the structure relaxed from parallel spins. With the full k-points, and relaxed only where that promised a gain, this state lies 1.1 meV per Rh below parallel spins. Relaxing this order promised next to no gain, so its structure is the one to which the parallel start relaxed. The list leaves out the state without moments, which lies at +224.", "Holding a net 3 μB per Rh in place of 1 costs 2.2 eV with no atom moved, so that wasn't relaxed. Holding a net 5 μB per Rh in place of 1 costs 3.7 eV with no atom moved, so that wasn't relaxed.", "The ground state's band edges weren't searched for again with spin–orbit coupling, so its gap with that may be too wide.", "Without a U, the gap in r²SCAN of a compound with moments on an open d shell can be several times too narrow."]}}